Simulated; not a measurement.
{"series": "Wet etching by H₃O⁺ (hydrolysis), with 3 further water molecules: Si–H, with SiH₃ or OSiH₃ on the centre", "what_changes": "the number of OSiH₃ groups on the centre", "about": "These values are gathered from the members' own records, and the series may have further members that aren't given here. A pair of members is compared in the methods that have both. The methods disagree on it if two put it in opposite orders, each by more than any stated margin, and it's otherwise too close to tell if one is within that margin. Signs are counted likewise. A percentage is null where the mean size is within the margin. Agreement between methods doesn't show that they're right.", "quantities": [{"quantity": "the free-energy barrier at 25 °C, in kJ/mol, as the largest rise from the separate reactants, their complex or an intermediate", "methods_and_checks": ["Each cluster is a free molecule, whose name gives the bond that breaks after a dash, or as atoms 1 and 2 of its SMILES, and one step's rate isn't a film's etch rate. The functionals' values are def2-TZVPD single points by PySCF 2.15.1, in SMD water unless another continuum is named, on B3LYP-D4's structures, which a learned potential proposed, and with B3LYP-D4's vibrations. Any CCSD(T) is Psi4 1.11's DLPNO, with MP2's correction to the basis limit and ωB97M-V's solvation. The separate reactants are the cluster alone, and the etchant with its waters, each at 1 mol/L but for water, which is pure. Every method's barrier is along the path whose top is the lowest found by ωB97M-V, though it may start from a minimum beside that path, and every method's highest free energy is on that same path, which needn't be the lowest by the other methods. These calculations missed their check against measurements. ωB97M-V's barriers are 13 kJ/mol (17%) off on average for molecules in water, and order 49 of 53 clearly different pairs rightly, but its differences are about as far off as the measured ones are large. Against films' etch rates it's 27 kJ/mol (30%) off for Si, Ge and their compounds, and 44 (54%) too low for metals' oxides. It orders only 24 of 35 clear pairs of films rightly, and wrongly makes nitride faster than silica in dilute HF, and Ge slower than Si in H₂O₂.", "H₃O⁺ has to stay beside the bond, and one of its own few waters attacks, so its barrier is probably higher than in a bath. ", "Water's own path also runs in such a bath, so a barrier above water's doesn't mean that this etchant slows the step."], "members": [{"member": "Si(SiH₃)₃–H", "note": "Direct.", "PBE0-D3(BJ)": 130.6, "r²SCAN-D4": 125.3, "LC-ωPBE-D3(BJ)": 136.7, "CCSD(T)": 150.5, "ωB97M-V in C-PCM": 141.1}, {"member": "Si(OSiH₃)(SiH₃)₂–H", "note": "Direct. Its record lists a doubt.", "PBE0-D3(BJ)": 120.7, "r²SCAN-D4": 111.7, "LC-ωPBE-D3(BJ)": 128.7, "CCSD(T)": 140.6, "ωB97M-V in C-PCM": 133.4}, {"member": "Si(OSiH₃)₂(SiH₃)–H", "note": "Direct.", "PBE0-D3(BJ)": 115.3, "r²SCAN-D4": 105.0, "LC-ωPBE-D3(BJ)": 121.9, "ωB97M-V in C-PCM": 127.5}, {"member": "Si(OSiH₃)₃–H", "note": "Associative.", "PBE0-D3(BJ)": 132.0, "r²SCAN-D4": 119.1, "LC-ωPBE-D3(BJ)": 140.8, "ωB97M-V in C-PCM": 151.8}]}, {"quantity": "the path's highest free energy above the separate reactants at 25 °C, in kJ/mol", "methods_and_checks": ["Each cluster is a free molecule, whose name gives the bond that breaks after a dash, or as atoms 1 and 2 of its SMILES, and one step's rate isn't a film's etch rate. The functionals' values are def2-TZVPD single points by PySCF 2.15.1, in SMD water unless another continuum is named, on B3LYP-D4's structures, which a learned potential proposed, and with B3LYP-D4's vibrations. Any CCSD(T) is Psi4 1.11's DLPNO, with MP2's correction to the basis limit and ωB97M-V's solvation. The separate reactants are the cluster alone, and the etchant with its waters, each at 1 mol/L but for water, which is pure. Every method's barrier is along the path whose top is the lowest found by ωB97M-V, though it may start from a minimum beside that path, and every method's highest free energy is on that same path, which needn't be the lowest by the other methods. These calculations missed their check against measurements. ωB97M-V's barriers are 13 kJ/mol (17%) off on average for molecules in water, and order 49 of 53 clearly different pairs rightly, but its differences are about as far off as the measured ones are large. Against films' etch rates it's 27 kJ/mol (30%) off for Si, Ge and their compounds, and 44 (54%) too low for metals' oxides. It orders only 24 of 35 clear pairs of films rightly, and wrongly makes nitride faster than silica in dilute HF, and Ge slower than Si in H₂O₂.", "H₃O⁺ has to stay beside the bond, and one of its own few waters attacks, so its barrier is probably higher than in a bath. ", "Water's own path also runs in such a bath, so a barrier above water's doesn't mean that this etchant slows the step."], "members": [{"member": "Si(SiH₃)₃–H", "PBE0-D3(BJ)": 130.6, "r²SCAN-D4": 125.3, "LC-ωPBE-D3(BJ)": 136.7, "CCSD(T)": 150.5, "ωB97M-V in C-PCM": 141.1}, {"member": "Si(OSiH₃)(SiH₃)₂–H", "PBE0-D3(BJ)": 120.7, "r²SCAN-D4": 111.7, "LC-ωPBE-D3(BJ)": 128.7, "CCSD(T)": 140.6, "ωB97M-V in C-PCM": 133.4}, {"member": "Si(OSiH₃)₂(SiH₃)–H", "PBE0-D3(BJ)": 115.3, "r²SCAN-D4": 105.0, "LC-ωPBE-D3(BJ)": 121.9, "ωB97M-V in C-PCM": 127.5}, {"member": "Si(OSiH₃)₃–H", "PBE0-D3(BJ)": 132.0, "r²SCAN-D4": 119.1, "LC-ωPBE-D3(BJ)": 140.8, "ωB97M-V in C-PCM": 151.8}]}]}